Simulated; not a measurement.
{"formula": "Hf2AgGa3", "space_group": "Cm", "property": "orbital make-up of the electronic states", "method": {"name": "r²SCAN, with Löwdin's projections of the states", "program": "our DFT code", "known_error": "In our tests on 61 crystals, our DFT code and VASP agreed within 0.05 eV on a centre and 1 point on a share nine times in ten, but another choice of orbitals often changes a share by 10 to 60% of itself, and typically moves a centre by 0.1 eV, or by 0.3 for an early metal's d and 0.7 for a metal's p."}, "notes": ["Our DFT code projects the states on free atoms' orbitals, made orthogonal by Löwdin's method, and our own script averages over energy, so counts and shares are approximate.", "A shell's centre is the mean energy of the middle 80% of its filled states, over all its element's atoms, and its marks are the means around their 10% and 90% points. Its count includes its share of the bonds, so a formally empty shell has one too.", "Energies are from the Fermi level, and states are counted down to −12 eV, or −17 for Hf 5d, Ga 4s and Ga 4p. A shell may have gaps between its marks, so its centre is a mean and needn't be a level. Weight in a distant band can pull a mark far out, and the centre too.", "Densities of states are of both spins, and are converged to about 5%, except beside narrow peaks and in dips. Those at the Fermi level are averaged over about 0.1 eV, so beside a steep edge they take in its tail.", "The rest of the states lies in shells that aren't named, such as most elements' outer s, or in no orbital, as between the atoms. Most metals' empty p shells aren't projected on, so their neighbours' counts and shares take in part of that weight.", "These states are calculated without spin–orbit coupling, which would split Hf 5d."], "values": {"filled_shells": {"Hf 5d": {"electrons_per_atom": 3.1, "centre_eV": -2.19, "lower_mark_eV": -6.7, "upper_mark_eV": -0.4}, "Ag 4d": {"electrons_per_atom": 9.6, "centre_eV": -5.88, "lower_mark_eV": -6.7, "upper_mark_eV": -4.5}, "Ga 4s": {"electrons_per_atom": 1.0, "centre_eV": -7.39, "lower_mark_eV": -10.1, "upper_mark_eV": -2.9}, "Ga 4p": {"electrons_per_atom": 2.4, "centre_eV": -3.57, "lower_mark_eV": -7.9, "upper_mark_eV": -1.0}}, "states_at_the_fermi_level_per_eV_per_atom": 0.35, "mean_states_per_eV_per_atom_in_ranges_from_the_fermi_level": {"−1.5 to 0 eV": 0.54, "−0.3 to 0 eV": 0.38, "0 to 0.3 eV": 0.35, "0 to 1.5 eV": 0.35}, "shares_at_the_fermi_level_percent": {"Hf 5d": 67, "Ga 4p": 20, "Ag 4d": 4, "Ga 4s": 3, "the rest": 6}, "states_at_the_fermi_level_per_eV_per_atom_of_its_element": {"Hf 5d": 0.7, "Ag 4d": 0.073, "Ga 4s": 0.021, "Ga 4p": 0.14}}, "structure": {"cell": {"a": 9.975, "b": 4.142, "c": 6.551, "beta": 129.29}, "sites": [["Hf", "2a", 0, 0, 0], ["Hf", "2a", 0.1066, 0, 0.6173], ["Ag", "2a", 0.3889, 0, 0.2133], ["Ga", "2a", 0.3926, 0, 0.6208], ["Ga", "2a", 0.7079, 0, 0.4179], ["Ga", "2a", 0.71, 0, -0.0004]], "relaxed_in": "r²SCAN", "starting_structure": "a guess, made by putting other elements into another crystal's structure, and relaxing or resizing it with learned potentials"}, "ground_state": {"method": "r²SCAN", "program": "our DFT code", "energy_above_hull_meV_per_atom": 95, "magnetic_order": "none"}, "notes_on_the_results": {"notes": ["Within 1.5 eV of the Fermi level the density of states, per eV and atom and averaged over about 0.1 eV, is highest (0.69) at −0.70 eV. Within 1.5 eV of the Fermi level it is lowest (0.29) at +1.00 eV."]}, "run_times": {"this_property": ["Our DFT code, r²SCAN single point with density of states (6 atoms, 10×10×10 k-mesh, 18×18×18 k-mesh for the density of states): 70 s on 16 vCPUs (AMD EPYC)."]}}